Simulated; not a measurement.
{"subject": "Diffusion of Ga along the coincidence interface of Rh(111) with Ti-terminated TiN(111)", "series": ["Solutes and the host's own atoms diffusing along the coincidence interface of Rh(111) with Ti-terminated TiN(111), in which the moving element changes", "Diffusion of Ga along interfaces of Rh (fcc), in which the liner or cap changes"], "method": "Plane-wave PAW r²SCAN, at a cutoff of 510 eV, with no spin–orbit coupling, zero-point energy, tunnelling or entropy. The periodic cell has 187 sites and one defect, 10.7 Å from its images. Its size is fixed, as are the atoms at its second interface, 13.2 Å away through the Rh and 9.4 Å on the other side. The perfect crystal's cell has 108 sites, and meshes that are about as dense. A learned potential proposed the defect's forms and the hops between them, some of several atoms at once, from 4.5 Å into the Rh, where heights are negative, to 1.0 Å beyond the interface. The guest wasn't tried on the sites of the TiN or inside that, where it may lie lower. An optimiser of ours then relaxed on r²SCAN's forces the forms that might be lowest, and the forms and saddles of the lowest routes, aiming at 0.03 eV/Å, on 4 k-points and with a Gaussian smearing of 0.25 eV. Those runs had no spin. It passed by those of the host's hops that the potential, corrected by the case's DFT results, put about 0.3 eV or more under their route's top. Hops in which atoms pass from site to site in a ring round the cell were left out. Each relaxed hop was traced from end to end, in steps that move no atom by more than about 1 Å, so a short one may have no points but its ends and its top. No frequencies were calculated. Each energy is a single point on 25 k-points, with a search for lower electronic states, extrapolated from a smearing of 0.15 eV. There the program solves a few k-points and interpolates to the rest, and the search's trials take a coarser mesh. The other methods are such single points on r²SCAN's deciding structures, on 25 k-points, scaled to their own volume of Rh: PBEsol (480 eV, lengths × 0.9943) and RPBE (480 eV, lengths × 1.0142). Lengths, charges and moments are r²SCAN's. A route is a chain of hops that carries Ga on without end, at least partly along the named direction, and its migration barrier is its highest point over that defect's lowest form. A guest and its vacancy or extra atom travel together, within about half the cell's width, so routes on which they part are left out. Each activation energy counts from the lowest state in its own cell, so where the interface binds the mover it can have a higher one than the crystal and still carry more. An activation energy adds the cost of forming that defect from the lowest state of Ga in the same cell, with the host's atoms taken from or given to the perfect crystal.", "known_errors": "In random cases without a gap, a second search, twice as hard and on another potential, changed the easiest direction's value by 0.03 eV on average (2% of the mean value), and by over 0.1 eV in 4 of 32, and the other direction's by 0.02 eV on average (1% of the mean value), and by over 0.1 eV in 3 of 32. In tests, mostly of metals' grain boundaries, a new search in a cell of about twice the area changed the easiest direction's value by 0.15 eV on average (8% of the mean value), and by over 0.1 eV in 7 of 12, and the other direction's by 0.13 eV on average (6% of the mean value), and by over 0.1 eV in 3 of 11. One ordered boundary or interface at 0 K isn't a real one, which is more disordered and has many routes.", "lab_check": "This sort missed its lab check, of activation energies along wires' interfaces. Differences between liners or caps were off by 0.39 eV, or 128% of their measured size. Real liners and caps are often amorphous, and ours are crystals.", "clean_interface": {"method": "r²SCAN", "surface_cells_of_wire_and_partner": [16, 13], "angle_between_their_shortest_lattice_vectors_deg": 13.9, "wire_strain_percent": 0, "partner_principal_strains_percent": [-0.4, -0.4], "wire_thickness_A": 13.2, "partner_thickness_A": 9.4, "wire_atoms_in_a_full_layer": 16, "wire_atoms_added_at_the_interface": 0, "wires_outer_layers": [{"atoms": 16, "spacing_from_the_partners_first_layer_A": 2.15}], "pairs_across_the_interface": {"Rh-N": {"shortest_A": 3.32}, "Rh-Ti": {"shortest_A": 2.34, "within_3.62_A": {"pairs_per_nm2": 54.0, "mean_A": 2.91}}}, "work_of_separation_J_m2": 5.56, "work_of_parting_one_layer_within_the_wire_J_m2": 3.4, "found_by": "learned potentials' searches over translations and the number of the wire's atoms, with the lowest forms relaxed in r²SCAN. The orientation and termination were chosen, and the interface was kept sharp."}, "doubts": ["Some of these results are doubtful; see the notes after them."], "in_the_perfect_crystal": [{"defect": "Ga on a site", "searched": {"PET-MAD": {"starts": 5, "forms": 1}, "r²SCAN": {"forms": 1}}, "forms": [{"form": "A", "Ga": {"neighbours_A": {"Rh": [2.69, 2.69, 2.69, 2.69, 2.69, 2.69, 2.69, 2.69, 2.69, 2.69, 2.69, 2.69]}, "next_atom_beyond_those_A": 3.79, "Voronoi_volume_A3": 13.7, "from_the_nearest_Rh_site_A": 0.0, "Bader_charge_e": 0.68}, "over_the_lowest_form_eV": {"r²SCAN": 0.0}}], "lowest_form_over_the_lowest_state_of_Ga_here_eV": {"r²SCAN": 0.0, "PBEsol": 0.0, "RPBE": 0.0}}, {"defect": "Ga in place of Rh, with one Rh vacancy", "searched": {"PET-MAD": {"starts": 20, "forms": 4, "paths": 8}, "r²SCAN": {"forms": 3, "paths": 2}}, "forms": [{"form": "A", "Ga": {"neighbours_A": {"Rh": [2.63, 2.63, 2.63, 2.63, 2.68, 2.68, 2.73, 2.73, 2.73, 2.73, 2.77]}, "next_atom_beyond_those_A": 3.7, "Voronoi_volume_A3": 14.8, "from_the_nearest_Rh_site_A": 0.09, "Bader_charge_e": 0.65}, "emptiest_Rh_site_before_it_was_emptied": {"neighbours_A": {"Rh": [2.69, 2.69, 2.69, 2.69, 2.69, 2.69, 2.69, 2.69, 2.69, 2.69, 2.69, 2.69]}, "next_atom_beyond_those_A": 3.8, "Voronoi_volume_A3": 13.7}, "nearest_atom_to_that_site_now_A": 2.59, "Ga_to_that_A": 2.59, "over_the_lowest_form_eV": {"r²SCAN": 0.0}}, {"form": "B", "Ga": {"neighbours_A": {"Rh": [2.67, 2.67, 2.67, 2.67, 2.69, 2.69, 2.7, 2.7, 2.7, 2.7, 2.7, 2.74]}, "next_atom_beyond_those_A": 3.77, "Voronoi_volume_A3": 13.8, "from_the_nearest_Rh_site_A": 0.04, "Bader_charge_e": 0.69}, "emptiest_Rh_site_before_it_was_emptied": {"neighbours_A": {"Rh": [2.69, 2.69, 2.69, 2.69, 2.69, 2.69, 2.69, 2.69, 2.69, 2.69, 2.69, 2.69]}, "next_atom_beyond_those_A": 3.8, "Voronoi_volume_A3": 13.7}, "nearest_atom_to_that_site_now_A": 2.63, "Ga_to_that_A": 5.34, "over_the_lowest_form_eV": {"r²SCAN": 0.05}}], "lowest_form_over_the_lowest_state_of_Ga_here_eV": {"r²SCAN": 1.72, "PBEsol": 1.93, "RPBE": 1.6}, "main_hops": [{"hop": 1, "between_forms": ["A", "A"], "atoms_that_move_A": [["Ga", 2.5]], "Ga_at_the_top": {"neighbours_A": {"Rh": [2.4, 2.41, 2.41, 2.41]}, "next_atom_beyond_those_A": 2.94, "Voronoi_volume_A3": 17.0, "Bader_charge_e": 0.72}, "top_over_its_two_ends_eV": {"r²SCAN": [0.58, 0.58]}, "top_over_the_lowest_form_eV": {"r²SCAN": 0.58}}, {"hop": 2, "between_forms": ["A", "A"], "atoms_that_move_A": [["Rh", 2.63]], "Rh_at_the_top": {"neighbours_A": {"Ga": [2.41], "Rh": [2.45, 2.48, 2.55, 2.82, 2.82, 3.03, 3.03]}, "next_atom_beyond_those_A": 3.42, "Voronoi_volume_A3": 17.3, "Bader_charge_e": -0.05}, "top_over_its_two_ends_eV": {"r²SCAN": [1.64, 1.64]}, "top_over_the_lowest_form_eV": {"r²SCAN": 1.64}}], "lowest_route_in_any_direction": {"hops_in_a_repeat": 4, "repeat_A": 2.69, "highest_hop": 2, "migration_barrier_eV": {"r²SCAN": 1.64, "PBEsol": 1.78, "RPBE": 1.54}}}, {"defect": "Ga as an interstitial, or on a site beside an interstitial Rh atom", "not_calculated": "The learned potential put this defect's forms, and any routes that it found, over 1 eV above another's."}], "at_the_interface": [{"defect": "Ga on a site", "searched": {"PET-MAD": {"starts": 28, "forms": 12}, "r²SCAN": {"forms": 6}}, "forms": [{"form": "A", "Ga": {"height_A": -3.3, "neighbours_A": {"Rh": [2.66, 2.67, 2.68, 2.68, 2.69, 2.7, 2.7, 2.7, 2.71, 2.72, 2.76, 2.79]}, "next_atom_beyond_those_A": 3.78, "Voronoi_volume_A3": 14.0, "from_the_nearest_Rh_site_A": 0.03, "Bader_charge_e": 0.63}, "over_the_lowest_form_eV": {"r²SCAN": 0.0}}, {"form": "B", "Ga": {"height_A": -3.28, "neighbours_A": {"Rh": [2.65, 2.67, 2.68, 2.69, 2.7, 2.7, 2.71, 2.72, 2.74, 2.74, 2.77, 2.78]}, "next_atom_beyond_those_A": 3.72, "Voronoi_volume_A3": 14.1, "from_the_nearest_Rh_site_A": 0.04, "Bader_charge_e": 0.62}, "over_the_lowest_form_eV": {"r²SCAN": 0.02}}, {"form": "C", "Ga": {"height_A": -3.28, "neighbours_A": {"Rh": [2.66, 2.68, 2.68, 2.69, 2.71, 2.71, 2.73, 2.74, 2.74, 2.74, 2.74, 2.78]}, "next_atom_beyond_those_A": 3.77, "Voronoi_volume_A3": 14.2, "from_the_nearest_Rh_site_A": 0.04, "Bader_charge_e": 0.61}, "over_the_lowest_form_eV": {"r²SCAN": 0.04}}], "lowest_form_over_the_lowest_state_of_Ga_here_eV": {"r²SCAN": 0.0, "PBEsol": 0.0, "RPBE": 0.0}}, {"defect": "Ga in place of Rh, with one Rh vacancy", "searched": {"PET-MAD": {"starts": 292, "forms": 282, "paths": 623}, "r²SCAN": {"forms": 20, "paths": 9, "further_tops_looked_at": 23}}, "forms": [{"form": "A", "Ga": {"height_A": -3.28, "neighbours_A": {"Rh": [2.63, 2.63, 2.64, 2.68, 2.69, 2.69, 2.71, 2.71, 2.72, 2.73, 2.77]}, "next_atom_beyond_those_A": 3.63, "Voronoi_volume_A3": 14.8, "from_the_nearest_Rh_site_A": 0.07, "Bader_charge_e": 0.61}, "emptiest_Rh_site_before_it_was_emptied": {"height_A": -1.18, "neighbours_A": {"Ti": [2.34], "Rh": [2.65, 2.65, 2.65, 2.66, 2.68, 2.69, 2.7, 2.71, 2.73]}, "next_atom_beyond_those_A": 3.4, "Voronoi_volume_A3": 14.0}, "nearest_atom_to_that_site_now_A": 2.13, "Ga_to_that_A": 2.67, "over_the_lowest_form_eV": {"r²SCAN": 0.0}}, {"form": "B", "Ga": {"height_A": -3.22, "neighbours_A": {"Rh": [2.63, 2.64, 2.65, 2.69, 2.71, 2.71, 2.72, 2.74, 2.75, 2.75, 2.77]}, "next_atom_beyond_those_A": 3.71, "Voronoi_volume_A3": 15.1, "from_the_nearest_Rh_site_A": 0.18, "Bader_charge_e": 0.6}, "emptiest_Rh_site_before_it_was_emptied": {"height_A": -1.18, "neighbours_A": {"Ti": [2.34], "Rh": [2.65, 2.65, 2.65, 2.66, 2.68, 2.69, 2.7, 2.71, 2.73]}, "next_atom_beyond_those_A": 3.4, "Voronoi_volume_A3": 14.0}, "nearest_atom_to_that_site_now_A": 2.14, "Ga_to_that_A": 2.48, "over_the_lowest_form_eV": {"r²SCAN": 0.02}}, {"form": "C", "Ga": {"height_A": -3.29, "neighbours_A": {"Rh": [2.65, 2.68, 2.69, 2.69, 2.69, 2.7, 2.7, 2.71, 2.71, 2.72, 2.75, 2.8]}, "next_atom_beyond_those_A": 3.79, "Voronoi_volume_A3": 14.0, "from_the_nearest_Rh_site_A": 0.08, "Bader_charge_e": 0.62}, "emptiest_Rh_site_before_it_was_emptied": {"height_A": -1.18, "neighbours_A": {"Ti": [2.34], "Rh": [2.65, 2.65, 2.65, 2.66, 2.68, 2.69, 2.7, 2.71, 2.73]}, "next_atom_beyond_those_A": 3.4, "Voronoi_volume_A3": 14.0}, "nearest_atom_to_that_site_now_A": 2.13, "Ga_to_that_A": 5.86, "over_the_lowest_form_eV": {"r²SCAN": 0.03}}, {"form": "D", "Ga": {"height_A": -3.31, "neighbours_A": {"Rh": [2.65, 2.65, 2.66, 2.67, 2.69, 2.69, 2.7, 2.72, 2.74, 2.76, 2.83]}, "next_atom_beyond_those_A": 3.73, "Voronoi_volume_A3": 15.2, "from_the_nearest_Rh_site_A": 0.08, "Bader_charge_e": 0.6}, "emptiest_Rh_site_before_it_was_emptied": {"height_A": -3.33, "neighbours_A": {"Rh": [2.66, 2.67, 2.67, 2.67, 2.67, 2.69, 2.69, 2.69, 2.7, 2.73, 2.77, 2.79]}, "next_atom_beyond_those_A": 3.79, "Voronoi_volume_A3": 13.9}, "nearest_atom_to_that_site_now_A": 2.6, "Ga_to_that_A": 2.6, "over_the_lowest_form_eV": {"r²SCAN": 0.21}}, {"form": "E", "Ga": {"height_A": -3.31, "neighbours_A": {"Rh": [2.65, 2.67, 2.67, 2.68, 2.69, 2.7, 2.7, 2.71, 2.71, 2.78, 2.79]}, "next_atom_beyond_those_A": 3.68, "Voronoi_volume_A3": 15.1, "from_the_nearest_Rh_site_A": 0.08, "Bader_charge_e": 0.6}, "emptiest_Rh_site_before_it_was_emptied": {"height_A": -3.34, "neighbours_A": {"Rh": [2.66, 2.67, 2.67, 2.68, 2.69, 2.69, 2.69, 2.7, 2.71, 2.72, 2.73, 2.74]}, "next_atom_beyond_those_A": 3.73, "Voronoi_volume_A3": 13.9}, "nearest_atom_to_that_site_now_A": 2.58, "Ga_to_that_A": 2.59, "over_the_lowest_form_eV": {"r²SCAN": 0.21}}, {"form": "F", "Ga": {"height_A": -3.35, "neighbours_A": {"Rh": [2.6, 2.66, 2.67, 2.69, 2.7, 2.7, 2.71, 2.72, 2.72, 2.75, 2.76]}, "next_atom_beyond_those_A": 3.69, "Voronoi_volume_A3": 15.1, "from_the_nearest_Rh_site_A": 0.05, "Bader_charge_e": 0.6}, "emptiest_Rh_site_before_it_was_emptied": {"height_A": -3.33, "neighbours_A": {"Rh": [2.66, 2.67, 2.67, 2.67, 2.67, 2.69, 2.69, 2.69, 2.7, 2.73, 2.77, 2.79]}, "next_atom_beyond_those_A": 3.79, "Voronoi_volume_A3": 13.9}, "nearest_atom_to_that_site_now_A": 2.61, "Ga_to_that_A": 2.63, "over_the_lowest_form_eV": {"r²SCAN": 0.29}}, {"form": "G", "Ga": {"height_A": -3.31, "neighbours_A": {"Rh": [2.65, 2.65, 2.66, 2.67, 2.68, 2.7, 2.7, 2.7, 2.74, 2.75, 2.84]}, "next_atom_beyond_those_A": 3.74, "Voronoi_volume_A3": 15.1, "from_the_nearest_Rh_site_A": 0.06, "Bader_charge_e": 0.6}, "emptiest_Rh_site_before_it_was_emptied": {"height_A": -3.31, "neighbours_A": {"Rh": [2.66, 2.67, 2.67, 2.68, 2.69, 2.69, 2.69, 2.7, 2.72, 2.73, 2.77, 2.79]}, "next_atom_beyond_those_A": 3.75, "Voronoi_volume_A3": 14.0}, "nearest_atom_to_that_site_now_A": 2.63, "Ga_to_that_A": 2.64, "over_the_lowest_form_eV": {"r²SCAN": 0.32}}], "lowest_form_over_the_lowest_state_of_Ga_here_eV": {"r²SCAN": 1.36, "PBEsol": 1.43, "RPBE": 1.28}, "main_hops": [{"hop": 1, "between_forms": ["E", "F"], "atoms_that_move_A": [["Ga", 2.55]], "Ga_at_the_top": {"height_A": -3.3, "neighbours_A": {"Rh": [2.42, 2.43, 2.46, 2.47, 2.81, 2.94, 2.99, 3.04]}, "next_atom_beyond_those_A": 3.46, "Voronoi_volume_A3": 17.3, "Bader_charge_e": 0.67}, "top_over_its_two_ends_eV": {"r²SCAN": [0.62, 0.54]}, "top_over_the_lowest_form_eV": {"r²SCAN": 0.83}}, {"hop": 2, "between_forms": ["one that isn't listed", "G"], "atoms_that_move_A": [["Rh", 2.8]], "Rh_at_the_top": {"height_A": -2.29, "neighbours_A": {"Ga": [2.44], "Rh": [2.51, 2.51, 2.59, 2.82, 2.83, 2.9, 2.91]}, "next_atom_beyond_those_A": 3.3, "Voronoi_volume_A3": 17.1, "Bader_charge_e": -0.14}, "top_over_the_lowest_form_eV": {"r²SCAN": 1.66}}, {"hop": 3, "between_forms": ["D", "one that isn't listed"], "atoms_that_move_A": [["Rh", 2.68]], "Rh_at_the_top": {"height_A": -3.31, "neighbours_A": {"Ga": [2.42], "Rh": [2.5, 2.55, 2.57]}, "next_atom_beyond_those_A": 2.85, "Voronoi_volume_A3": 17.7, "Bader_charge_e": -0.08}, "top_over_the_lowest_form_eV": {"r²SCAN": 1.67}}, {"hop": 4, "between_forms": ["one that isn't listed", "F"], "atoms_that_move_A": [["Rh", 2.74]], "Rh_at_the_top": {"height_A": -3.31, "neighbours_A": {"Rh": [2.46, 2.5, 2.57, 2.68, 2.9, 2.91, 2.95], "Ga": [2.47]}, "next_atom_beyond_those_A": 3.48, "Voronoi_volume_A3": 17.3, "Bader_charge_e": -0.06}, "top_over_the_lowest_form_eV": {"r²SCAN": 1.69}}, {"hop": 5, "between_forms": ["D", "G"], "atoms_that_move_A": [["Rh", 2.61]], "Rh_at_the_top": {"height_A": -3.24, "neighbours_A": {"Ga": [2.43], "Rh": [2.47, 2.56, 2.59, 2.82, 2.89, 3.07, 3.08]}, "next_atom_beyond_those_A": 3.39, "Voronoi_volume_A3": 17.8, "Bader_charge_e": -0.08}, "top_over_its_two_ends_eV": {"r²SCAN": [1.51, 1.4]}, "top_over_the_lowest_form_eV": {"r²SCAN": 1.71}}], "lowest_route_along_[-101]": {"hops_in_a_repeat": 23, "repeat_A": {"[-101]": 10.75, "[1-21]": 0.0}, "highest_hop": 5, "migration_barrier_eV": {"r²SCAN": 1.71, "PBEsol": 2.0, "RPBE": 1.59}}, "lowest_route_along_[1-21]": {"hops_in_a_repeat": 23, "repeat_A": {"[-101]": 5.38, "[1-21]": 9.31}, "highest_hop": 5, "migration_barrier_eV": {"r²SCAN": 1.71, "PBEsol": 2.0, "RPBE": 1.59}}}, {"defect": "Ga as an interstitial, or on a site beside an interstitial Rh atom", "not_calculated": "The learned potential put this defect's forms, and any routes that it found, over 1 eV above another's."}], "result": {"in the perfect crystal": {"carried_in_r²SCAN_by": "Ga in place of Rh, with one Rh vacancy", "activation_energy_eV": {"r²SCAN": 3.37, "PBEsol": 3.71, "RPBE": 3.13}}, "along [-101]": {"carried_in_r²SCAN_by": "Ga in place of Rh, with one Rh vacancy", "activation_energy_eV": {"r²SCAN": 3.07, "PBEsol": 3.43, "RPBE": 2.87}}, "along [1-21]": {"carried_in_r²SCAN_by": "Ga in place of Rh, with one Rh vacancy", "activation_energy_eV": {"r²SCAN": 3.07, "PBEsol": 3.43, "RPBE": 2.87}}, "segregation_energy_eV_negative_if_bound": {"r²SCAN": -0.08, "PBEsol": -0.11, "RPBE": -0.1}, "easiest_top_over_the_lowest_state_in_the_perfect_crystal_eV": {"r²SCAN": 2.99, "PBEsol": 3.32, "RPBE": 2.77}, "easiest_direction_less_the_perfect_crystal_eV": {"r²SCAN": -0.29, "PBEsol": -0.28, "RPBE": -0.26}, "agreement": "The methods agree on the sign. In r²SCAN, PBEsol and RPBE the activation energy is lower along the interface. They span 0.03 eV, or 10% of the largest.", "with_the_segregation_energy_counted": {"about": "That difference plus the segregation energy is the change in the activation energy of the flux of Ga, while it's dilute and in equilibrium with the perfect crystal. A strongly bound one soon fills its sites, and then gains less.", "easiest_direction_less_the_perfect_crystal_eV": {"r²SCAN": -0.37, "PBEsol": -0.39, "RPBE": -0.36}, "agreement": "The methods agree on the sign. In r²SCAN, PBEsol and RPBE that flux has a lower activation energy along the interface. They span 0.03 eV, or 8% of the largest."}, "log10_rates": {"about": "The common logarithm of (kT/h) exp(−E/kT), per second, with that activation energy as E. The prefactor is assumed, and entropies and correlation are left out, so it may be off by a few powers of ten.", "at_100_C": {"easiest direction": {"r²SCAN": -28.6, "PBEsol": -33.4, "RPBE": -25.9, "spread": 7.5}, "perfect crystal": {"r²SCAN": -32.6, "PBEsol": -37.2, "RPBE": -29.4, "spread": 7.8}}, "at_400_C": {"easiest direction": {"r²SCAN": -9.8, "PBEsol": -12.5, "RPBE": -8.3, "spread": 4.2}, "perfect crystal": {"r²SCAN": -12.1, "PBEsol": -14.6, "RPBE": -10.3, "spread": 4.3}}}}, "structures": {"of": "Ga in place of Rh, with one Rh vacancy, at the interface, relaxed in r²SCAN", "cell_A": [[10.7495, 0.0, 0.0], [-5.3747, 9.3093, 0.0], [5.3747, -3.1031, 22.6404]], "interface_at_z_A": 11.32, "symbols": "N N N N N N N N N N N N N Ti Ti Ti Ti Ti Ti Ti Ti Ti Ti Ti Ti Ti Rh Rh Rh Rh Rh Rh Rh Rh Rh Rh Rh Rh Rh Rh Rh Rh Ti Ti Ti Ti Ti Ti Ti Ti Ti Ti Ti Ti Ti N N N N N N N N N N N N N Ti Ti Ti Ti Ti Ti Ti Ti Ti Ti Ti Ti Ti N N N N N N N N N N N N N Ti Ti Ti Ti Ti Ti Ti Ti Ti Ti Ti Ti Ti Rh Rh Rh Rh Rh Rh Rh Rh Rh Rh Rh Rh Rh Rh Rh Rh Rh Rh Rh Rh Rh Rh Rh Rh Rh Rh Rh Rh Rh Rh Rh Rh Rh Rh Rh Rh Rh Rh Rh Rh Rh Rh Rh Rh Rh Rh Rh Rh Rh Rh Rh Rh Rh Rh Rh Rh Rh Rh Rh Rh Rh Rh Rh Rh Rh Rh Rh Rh Rh Rh Rh Rh Rh Rh Rh Rh Rh Rh Ga", "lowest_form_A": [[9.93, 3.37, 18.46], [12.0, 1.18, 18.49], [2.04, 4.05, 18.47], [14.06, -0.97, 18.46], [4.16, 1.89, 18.52], [4.92, 4.77, 18.52], [-0.01, 6.21, 18.44], [6.21, -0.24, 18.47], [7.03, 2.67, 18.52], [7.85, 5.52, 18.47], [8.24, -2.38, 18.46], [9.1, 0.5, 18.49], [11.13, -1.67, 18.49], [8.7, 2.19, 19.66], [10.74, 0.0, 19.64], [11.54, 2.84, 19.67], [12.8, -2.11, 19.67], [2.91, 0.68, 19.66], [3.64, 3.53, 19.66], [9.51, 5.06, 19.66], [4.99, -1.45, 19.66], [5.87, 1.4, 19.66], [6.59, 4.39, 19.66], [1.61, 5.72, 19.66], [7.88, -0.72, 19.67], [4.5, 6.45, 19.66], [-0.01, 6.21, 21.76], [3.95, -0.75, 21.79], [2.63, 1.65, 21.8], [1.39, 3.95, 21.79], [2.73, 6.26, 21.79], [6.63, -0.76, 21.79], [5.28, 1.58, 21.92], [4.09, 3.95, 21.92], [5.47, 6.21, 21.8], [9.43, -0.79, 21.76], [8.0, 1.46, 21.8], [6.73, 3.8, 21.92], [8.09, 6.13, 21.79], [12.08, -0.73, 21.76], [10.71, 1.54, 21.76], [9.42, 3.81, 21.79], [7.45, 7.11, 12.37], [9.56, 4.93, 12.38], [4.93, -1.42, 12.2], [0.87, 2.86, 12.4], [1.76, 5.77, 12.4], [7.86, -0.67, 12.4], [2.87, 0.71, 12.38], [3.76, 3.6, 12.4], [4.6, 6.46, 12.39], [10.76, 0.0, 12.42], [5.76, 1.44, 12.39], [6.62, 4.26, 12.4], [8.7, 2.12, 12.39], [-1.63, 6.66, 13.5], [0.47, 4.54, 13.54], [1.24, 7.42, 13.5], [2.52, 2.38, 13.59], [3.35, 5.26, 13.6], [9.51, -1.18, 13.57], [4.55, 0.21, 13.53], [5.38, 3.1, 13.61], [6.21, 5.95, 13.59], [12.41, -0.51, 13.56], [7.44, 0.98, 13.59], [8.29, 3.8, 13.58], [10.37, 1.68, 13.57], [7.87, 5.48, 14.76], [9.94, 3.34, 14.78], [0.01, 6.22, 14.72], [12.01, 1.18, 14.79], [2.09, 4.05, 14.78], [2.91, 6.93, 14.77], [3.32, -0.98, 14.73], [4.15, 1.9, 14.78], [4.97, 4.77, 14.79], [11.17, -1.68, 14.78], [6.2, -0.24, 14.74], [7.04, 2.63, 14.78], [9.1, 0.49, 14.79], [9.52, 5.02, 16.01], [11.59, 2.86, 16.02], [1.65, 5.73, 16.01], [2.91, 0.7, 16.02], [3.73, 3.57, 16.04], [4.54, 6.45, 16.03], [4.96, -1.44, 15.99], [5.79, 1.43, 16.03], [6.62, 4.3, 16.04], [12.82, -2.15, 16.01], [7.85, -0.71, 16.02], [8.69, 2.16, 16.03], [10.75, -0.0, 16.03], [8.27, 3.83, 17.28], [10.34, 1.68, 17.26], [0.42, 4.54, 17.27], [12.4, -0.49, 17.26], [2.48, 2.37, 17.28], [3.3, 5.25, 17.28], [9.09, 6.68, 17.26], [4.55, 0.23, 17.28], [5.37, 3.1, 17.31], [6.19, 5.98, 17.28], [6.61, -1.9, 17.27], [7.45, 0.96, 17.28], [9.5, -1.18, 17.26], [-4.06, 8.57, 1.43], [-0.05, 1.55, 1.44], [-1.41, 3.89, 1.45], [-2.72, 6.26, 1.44], [-1.36, 8.58, 1.45], [2.64, 1.57, 1.42], [1.27, 3.87, 1.45], [-0.03, 6.22, 1.48], [1.35, 8.52, 1.44], [5.36, 1.56, 1.41], [3.99, 3.88, 1.41], [2.68, 6.19, 1.45], [4.02, 8.53, 1.43], [8.04, 1.54, 1.42], [6.68, 3.91, 1.41], [5.36, 6.23, 1.42], [-2.73, 7.8, 3.62], [1.29, 0.81, 3.62], [-0.06, 3.12, 3.64], [-1.4, 5.45, 3.62], [-0.04, 7.78, 3.64], [3.99, 0.81, 3.62], [2.64, 3.12, 3.62], [1.3, 5.44, 3.64], [2.65, 7.76, 3.63], [6.68, 0.79, 3.61], [5.33, 3.12, 3.61], [4.0, 5.44, 3.62], [5.33, 7.78, 3.62], [9.35, 0.79, 3.63], [8.0, 3.12, 3.62], [6.67, 5.45, 3.62], [-1.41, 7.02, 5.8], [2.63, 0.02, 5.82], [1.28, 2.33, 5.82], [-0.07, 4.68, 5.81], [1.28, 7.01, 5.82], [5.32, 0.02, 5.82], [3.98, 2.34, 5.82], [2.62, 4.66, 5.82], [3.96, 7.0, 5.82], [8.0, 0.02, 5.83], [6.66, 2.35, 5.81], [5.31, 4.67, 5.81], [6.65, 7.02, 5.81], [10.68, 0.03, 5.82], [9.34, 2.35, 5.82], [7.99, 4.69, 5.81], [-0.08, 6.26, 7.98], [2.64, 1.58, 8.02], [1.25, 3.88, 8.0], [2.59, 6.2, 8.01], [6.66, -0.77, 8.04], [5.34, 1.6, 8.01], [3.96, 3.88, 8.01], [5.28, 6.22, 8.01], [9.33, -0.77, 8.03], [7.98, 1.59, 8.02], [6.63, 3.92, 8.01], [7.96, 6.26, 7.98], [12.01, -0.73, 8.01], [10.66, 1.58, 8.02], [9.3, 3.94, 8.0], [1.15, 5.45, 10.18], [4.04, 0.78, 10.26], [2.56, 3.11, 10.29], [3.88, 5.4, 10.26], [2.61, 7.7, 10.27], [6.7, 0.76, 10.26], [5.31, 3.14, 10.31], [6.6, 5.54, 10.28], [5.31, 7.81, 10.3], [9.33, 0.77, 10.3], [7.96, 3.21, 10.28], [-1.45, 5.62, 10.17], [-2.7, 7.89, 10.21], [1.25, 0.83, 10.31], [-0.18, 3.14, 10.27], [4.02, -0.75, 8.04]], "top_of_the_easiest_route_A": [[9.93, 3.37, 18.46], [12.0, 1.18, 18.49], [2.04, 4.05, 18.47], [14.06, -0.97, 18.46], [4.16, 1.89, 18.52], [4.92, 4.77, 18.52], [-0.01, 6.21, 18.44], [6.21, -0.24, 18.47], [7.03, 2.67, 18.52], [7.85, 5.52, 18.47], [8.24, -2.38, 18.46], [9.1, 0.5, 18.49], [11.13, -1.67, 18.49], [8.7, 2.19, 19.66], [10.74, 0.0, 19.64], [11.54, 2.84, 19.67], [12.8, -2.11, 19.67], [2.91, 0.68, 19.66], [3.64, 3.53, 19.66], [9.51, 5.06, 19.66], [4.99, -1.45, 19.66], [5.87, 1.4, 19.66], [6.59, 4.39, 19.66], [1.61, 5.72, 19.66], [7.88, -0.72, 19.67], [4.5, 6.45, 19.66], [-0.01, 6.21, 21.76], [3.95, -0.75, 21.79], [2.63, 1.65, 21.8], [1.39, 3.95, 21.79], [2.73, 6.26, 21.79], [6.63, -0.76, 21.79], [5.28, 1.58, 21.92], [4.09, 3.95, 21.92], [5.47, 6.21, 21.8], [9.43, -0.79, 21.76], [8.0, 1.46, 21.8], [6.73, 3.8, 21.92], [8.09, 6.13, 21.79], [12.08, -0.73, 21.76], [10.71, 1.54, 21.76], [9.42, 3.81, 21.79], [7.41, 7.12, 12.38], [9.51, 4.92, 12.39], [4.88, -1.42, 12.39], [0.84, 2.85, 12.43], [1.72, 5.77, 12.4], [7.83, -0.67, 12.39], [2.86, 0.73, 12.36], [3.74, 3.6, 12.44], [4.56, 6.47, 12.35], [10.75, 0.0, 12.39], [5.74, 1.47, 12.37], [6.6, 4.27, 12.4], [8.68, 2.12, 12.39], [-1.67, 6.64, 13.54], [0.44, 4.54, 13.55], [1.21, 7.42, 13.53], [2.49, 2.38, 13.61], [3.32, 5.27, 13.58], [9.49, -1.18, 13.55], [4.52, 0.24, 13.56], [5.37, 3.11, 13.62], [6.18, 5.95, 13.58], [12.39, -0.5, 13.55], [7.42, 0.98, 13.58], [8.26, 3.8, 13.58], [10.34, 1.67, 13.57], [7.84, 5.48, 14.77], [9.92, 3.34, 14.78], [-0.01, 6.21, 14.75], [11.99, 1.18, 14.79], [2.07, 4.06, 14.79], [2.88, 6.94, 14.77], [3.29, -0.96, 14.77], [4.13, 1.9, 14.78], [4.95, 4.78, 14.79], [11.14, -1.68, 14.78], [6.19, -0.23, 14.76], [7.02, 2.64, 14.78], [9.09, 0.49, 14.79], [9.5, 5.02, 16.01], [11.58, 2.86, 16.03], [1.64, 5.74, 16.01], [2.89, 0.71, 16.03], [3.72, 3.58, 16.05], [4.53, 6.45, 16.03], [4.95, -1.43, 16.01], [5.78, 1.44, 16.04], [6.6, 4.3, 16.04], [12.8, -2.15, 16.02], [7.84, -0.7, 16.02], [8.68, 2.16, 16.03], [10.74, 0.0, 16.02], [8.26, 3.83, 17.28], [10.34, 1.68, 17.27], [0.41, 4.54, 17.27], [12.4, -0.49, 17.26], [2.48, 2.38, 17.28], [3.29, 5.25, 17.29], [9.09, 6.68, 17.27], [4.55, 0.23, 17.28], [5.37, 3.11, 17.31], [6.18, 5.98, 17.28], [6.6, -1.9, 17.27], [7.44, 0.97, 17.28], [9.49, -1.18, 17.26], [-4.04, 8.57, 1.43], [-0.03, 1.55, 1.42], [-1.38, 3.88, 1.46], [-2.7, 6.26, 1.46], [-1.34, 8.57, 1.44], [2.66, 1.56, 1.4], [1.3, 3.86, 1.44], [0.0, 6.21, 1.49], [1.38, 8.52, 1.44], [5.39, 1.56, 1.4], [4.02, 3.87, 1.4], [2.71, 6.18, 1.45], [4.04, 8.53, 1.43], [8.06, 1.54, 1.4], [6.71, 3.91, 1.4], [5.38, 6.23, 1.41], [-2.69, 7.8, 3.62], [1.34, 0.81, 3.62], [-0.02, 3.11, 3.63], [-1.36, 5.45, 3.63], [0.0, 7.77, 3.61], [4.03, 0.8, 3.59], [2.68, 3.11, 3.6], [1.34, 5.42, 3.64], [2.7, 7.76, 3.62], [6.72, 0.79, 3.61], [5.38, 3.12, 3.58], [4.03, 5.43, 3.62], [5.37, 7.78, 3.62], [9.4, 0.79, 3.62], [8.05, 3.12, 3.6], [6.71, 5.45, 3.62], [-1.37, 7.02, 5.8], [2.68, 0.04, 5.82], [1.37, 2.34, 5.86], [-0.03, 4.67, 5.8], [1.34, 6.98, 5.79], [5.37, 0.02, 5.78], [4.06, 2.33, 5.71], [2.7, 4.62, 5.85], [4.01, 6.98, 5.82], [8.07, 0.02, 5.8], [6.71, 2.36, 5.8], [5.35, 4.66, 5.82], [6.7, 7.02, 5.81], [10.75, 0.04, 5.83], [9.4, 2.36, 5.81], [8.02, 4.68, 5.8], [-0.04, 6.26, 7.94], [4.03, -0.68, 7.96], [3.47, 2.66, 8.08], [1.21, 3.92, 8.01], [2.69, 6.14, 7.98], [6.78, -0.8, 7.96], [5.33, 6.21, 7.99], [9.41, -0.77, 8.01], [8.1, 1.58, 8.0], [6.62, 3.91, 7.99], [8.0, 6.27, 7.98], [12.09, -0.71, 8.0], [10.75, 1.59, 8.02], [9.3, 3.93, 8.0], [1.24, 5.45, 10.14], [0.04, 7.82, 10.13], [4.05, 0.88, 10.19], [2.54, 3.14, 10.42], [3.97, 5.36, 10.21], [2.72, 7.69, 10.24], [6.79, 0.76, 10.29], [5.31, 3.13, 10.27], [6.65, 5.53, 10.26], [5.38, 7.81, 10.29], [9.38, 0.76, 10.3], [7.98, 3.2, 10.27], [-1.41, 5.58, 10.16], [-2.67, 7.92, 10.24], [1.28, 0.85, 10.29], [-0.15, 3.14, 10.28], [5.58, 1.47, 8.0]]}, "notes_on_the_results": {"doubts": ["For Ga in place of Rh, with one Rh vacancy, at the interface: the host can rebuild around it into a structure that is 0.69 eV lower in r²SCAN, at the relaxations' settings. That was set aside, so its forms here are only metastable, and a route through rebuilt ones might have a lower top."]}, "run_times": ["search for forms and paths on the learned potential PET-MAD, 16 runs (107 to 187 atoms): 2 to 1,119 s each on 8 vCPUs (AMD EPYC, Intel Xeon).", "search for forms and paths on the learned potential PET-MAD, 2 runs (186 to 188 atoms): 5,033 to 12,271 s each on 16 vCPUs (AMD EPYC, Intel Xeon).", "force constants on the learned potential PET-MAD, from which DFT's optimiser starts, 16 runs (186 to 187 atoms): 55 to 277 s each on 8 vCPUs (AMD EPYC, Intel Xeon).", "r²SCAN relaxations of forms, paths and saddles in the DFT code, 17 runs (186 to 187 atoms): 17 to 113 s each on one H100.", "r²SCAN single point, with a search for lower electronic states, in the DFT code, 21 runs (107 to 187 atoms): 37 to 111 s each on one H100.", "PBEsol stresses of the perfect crystal, for its lattice, in the DFT code (1 atoms): 6 s on 16 vCPUs (AMD EPYC).", "PBEsol single point, with a search for lower electronic states, in the DFT code, 10 runs (107 to 187 atoms): 22 to 51 s each on one H100.", "RPBE stresses of the perfect crystal, for its lattice, in the DFT code (1 atoms): 5 s on 16 vCPUs (AMD EPYC).", "RPBE single point, with a search for lower electronic states, in the DFT code, 11 runs (107 to 187 atoms): 23 to 75 s each on one H100.", "r²SCAN single point, with a search for lower electronic states, in the DFT code (187 atoms): 116 s on one H200.", "PBEsol single point, with a search for lower electronic states, in the DFT code, 2 runs (108 to 187 atoms): 21 to 75 s each on one H200.", "r²SCAN relaxations of forms, paths and saddles in the DFT code, 5 runs (107 to 108 atoms): 273 to 693 s each on 8 vCPUs (AMD EPYC, AMD EPYC 9755, Intel Xeon).", "RPBE single point, with a search for lower electronic states, in the DFT code (108 atoms): 22 s on one H200."]}